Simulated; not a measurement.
{"formula": "La2B5", "space_group": "C2/c", "property": "Bader charges", "method": {"name": "r²SCAN, with Bader's analysis of the density", "program": "our DFT code", "known_error": "In our tests on over 100 crystals, our DFT code's and VASP's mean charges of an element differed by 0.01 e in the median, and by about 0.3 e at most, in perchlorates, where our DFT code's match a calculation with all the electrons."}, "notes": ["Sites are numbered by element in the order of the structure's list, and are given only where an element's atoms differ by 0.05 e or more.", "A Bader charge is not an oxidation state: in a salt it's usually smaller, and in an alloy it also counts how the atoms share the space.", "Our own script averages the atoms' charges, and gives any maximum of the density on a bond between two like atoms of a non-metal or metalloid to those atoms.", "Electrons between the atoms, as in an electride, count as an atom's unless the density has a maximum there."], "caution": "The crystal's structure or ground state is in some doubt; see the notes after the results.", "structure": {"cell": {"a": 15.645, "b": 7.414, "c": 7.442, "beta": 111.13}, "sites": [["La", "8f", 0.1185, 0.0647, 0.2166], ["La", "8f", 0.1173, 0.4273, 0.5837], ["B", "8f", 0.0462, 0.2468, 0.8407], ["B", "8f", 0.1615, 0.25, 0.9334], ["B", "8f", 0.249, 0.2909, 0.169], ["B", "8f", 0.2497, 0.3451, 0.4045], ["B", "8f", 0.2499, 0.4199, 0.9586]], "relaxed_in": "r²SCAN", "starting_structure": "a guess, made by putting other elements into another crystal's structure, and relaxing or resizing it with learned potentials"}, "values": {"mean_charges_e": {"La": 1.32, "B": -0.53}, "charges_of_unlike_sites_e": {"La1": 1.29, "La2": 1.36, "B1": -0.82, "B2": -0.41, "B3": -0.45, "B4": -0.52, "B5": -0.45}, "mean_basin_volumes_Å3": {"La": 24.0, "B": 10.5}}, "ground_state": {"method": "r²SCAN", "program": "our DFT code", "energy_above_hull_meV_per_atom": 6, "magnetic_order": "ferromagnetic", "kind_of_order_is_decided_in_this_method": false}, "notes_on_the_results": {"notes": ["The remaining notes are on the crystal's structure and ground state.", "The magnetic order is undecided, since a rougher run with opposed spins, which are slight within the atomic spheres, ended near or below parallel spins and wasn't followed up. DFT often gives a metal weak moments that the real one lacks, so this one's may not be real."]}, "run_times": {"this_property": ["Our DFT code, r²SCAN single point with Bader charges (28 atoms, 245 k-points, spin-polarised): 92 s on 16 vCPUs (AMD EPYC)."]}}